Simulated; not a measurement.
{"series": "Thermal ALD from MoF5 and (CH3)3CNH2", "what_changes": "the film or its face", "about": "These values are gathered from the members' own records, and the series may have further members that aren't given here. A pair of members is compared in the methods that have both. The methods disagree on it if two put it in opposite orders, each by more than any stated margin, and it's otherwise too close to tell if one is within that margin. Signs are counted likewise. A percentage is null where the mean size is within the margin. Agreement between methods doesn't show that they're right.", "quantities": [{"quantity": "the lowest temperature at which the precursor by itself goes on depositing its metal, or a carbide, nitride, oxide or phosphide of it, in K", "methods_and_checks": ["Our own mean-field simulations of thermal ALD on one face of the film, every 25 °C from 50 to 650 °C, with rate constants from plane-wave DFT: rev-vdW-DF2's structures and vibrations, and each functional's single points. Doses are 10 Pa of the precursor for 2 s and 100 Pa of each co-reactant for 10 s. optB88-vdW is close kin to rev-vdW-DF2, and RPBE has no dispersion, which can give a molecule a false barrier to landing. The model has only the film's own surface and buries free carbon only where a quantity says so, so it can miss the decomposition that ends a real window. It assumes that by-products never return, so that an uphill cycle can run, that a dose of Si or B limits itself, and that just one layer of a compound film can react in a cycle, and mixes freely. It also assumes that H and a co-reactant's own species don't crowd the precursor's, though in DFT's layers they do. Many windows rest on that, so a note gives rev-vdW-DF2's value with shared crowding where it differs. Each cycle has its own list of steps, whose choice can change a carbon-bearing precursor's growth hundreds of times, and decide whether there is any. A full layer can jam, since a step's products need their whole size in it, which can give a false lack of growth. Growth can be very sensitive to those sizes: making one residue 7% smaller cut one cycle's a hundredfold, and giving fragments that differ only in H their own sizes, in place of one, moved some onsets by over 200 K, in several functionals alike. Growth counts as the film's where it's near its composition, the precursor doesn't go on depositing with its residues, and no one foreign solid stays favoured, with over one atom a nm² of its foreign elements on the face, through all the doses (in unlimited growth, the precursor's) of the last cycle, or of most of the last ones where they swing. One usually is after some dose, so a real film may be impure. Growth doesn't count as self-limited where a longer dose of the precursor, or of a co-reactant with Al or Zn, was found to raise the deposit steeply, to several layers. All four functionals put every checked deposition from a halide, a carbonyl or RuO4 too far uphill, by about half of its enthalpy's mean size, so a lack of growth, or etching, may be false even where they agree. This model missed our pass mark against published processes (70% of each outcome right, and temperatures within 50 K, better than guessing their median and 75% in order). So did an earlier version, whose cases guided its changes. It ran at its own doses, on flat faces, and is fitted to no case, but wasn't built blind to any. Growth counted, self-limited or not, at any temperature that the paper tried, unless one foreign solid stayed favoured. The figures are rev-vdW-DF2's. Its new cases are too few for a pass. Of 6 processes that grew the metal, it grew it in 3, but all of those are just old cases with one more dose. In 6 that grew an oxide or a nitride, it grew no metal, but nothing else either. For 7 precursors, its temperatures of decomposition were a mean 219 K from the published ones (42% of the absolute temperature; +162 K with its sign), or 120 K (23%; +40 K) if their carbon can become graphite, against 85 K for guessing their median. Many of the published ones are only upper bounds, and one is disputed. On the old cases, which are no test of the changes, it grew the metal in 19 of the 24 that did (RPBE in 4, and rev-vdW-DF2 in 2 if every adsorbate crowds every other), and wrongly in 3 of the 11 that didn't. It was off by 78 K (16%; +58 K) in 18 lowest reported temperatures of growth, against 47 K for guessing, and by 267 K (50%; +255 K) in 8 of decomposition, or 126 K (24%; +37 K) with graphite, against 86 K. Temperatures outside 50 to 650 °C count as those ends, and without graphite 9 of the 15 precursors didn't decompose below 650 °C. Most of the processes that grew the metal burn the ligands of Ru, Rh or Ir, and none confirms the model's growth from a chloride, or of a silicide or an aluminide. The model also missed our pass mark on published processes for Co, Cu, Ni, Pt, W and four nitrides, with no silicide or aluminide among them. They were listed beforehand, but the model was then changed after runs on closely related cycles, and a few weren't calculated. In rev-vdW-DF2 it grew the metal in 13 of 15 that did (7 if every adsorbate crowds every other, and 4 in RPBE), though two of those were only a Cu precursor's own decomposition. The count stayed at 13 until more of nitrogen's steps were added, which made it 14, but that came after these results had been seen, so the gain is no test. It grew the metal in just 2 of 12 more that had been set aside as poorer tests. It grew a conducting nitride in 2 of 10 that did, and only from 450 °C. Of 28 that gave an oxide, another nitride or nothing, it wrongly grew the conductor in 11 (4 with that crowding), and nothing in 14. With O₂ or O₃ as the only co-reactant, all 12 processes of Co, Cu, Ni and W really gave oxides, but it gave the metal in 7. It was off by a mean 122 K (23% of the absolute temperature; +89 K with its sign) in 11 lowest reported temperatures of growth, most of all on the nitrides, against 79 K for guessing their median. In 11 temperatures of decomposition, many only bounds and none on Cu or Ni, it was off by 264 K (51%; +264 K), or 135 K (26%; +84 K) with graphite, against 66 K. Those figures count as 650 °C the 2 that didn't grow below that, and the 7 that didn't decompose (1 with graphite)."], "members": [{"member": "Mo(110)", "note": "None up to 923 K in rev-vdW-DF2 and RPBE. MoF4 leaves as fast as its vapour pressure in the model allows at 100 °C in rev-vdW-DF2; 175 to 225 °C in r²SCAN+rVV10; 150 to 175 °C in optB88-vdW. That rate is an upper bound, and the pressure can be several powers of ten off, so any etching, onset or end of growth there is unsure.", "r²SCAN+rVV10": 448.0, "optB88-vdW": 423.0}, {"member": "β-Mo₂N(001)", "note": "None up to 923 K in r²SCAN+rVV10, optB88-vdW and RPBE. On a nitride the model has only some of the states through which a real cycle may run, and the metal has to lose its halogens and organic ligands before it joins the film. That can decide the outcome, so a lack of growth may be false. Any metal from the precursor by itself grows at this compound face's rates, though it would soon cover the face, so such growth may be false. MoF4 leaves as fast as its vapour pressure in the model allows at 225 to 300 °C in r²SCAN+rVV10; 200 to 250 °C in optB88-vdW. That rate is an upper bound, and the pressure can be several powers of ten off, so any etching, onset or end of growth there is unsure.", "rev-vdW-DF2": 873.0}]}, {"quantity": "the width of the film's window of self-limited growth up to 400 °C, in K (25 for each temperature in it)", "methods_and_checks": ["Our own mean-field simulations of thermal ALD on one face of the film, every 25 °C from 50 to 650 °C, with rate constants from plane-wave DFT: rev-vdW-DF2's structures and vibrations, and each functional's single points. Doses are 10 Pa of the precursor for 2 s and 100 Pa of each co-reactant for 10 s. optB88-vdW is close kin to rev-vdW-DF2, and RPBE has no dispersion, which can give a molecule a false barrier to landing. The model has only the film's own surface and buries free carbon only where a quantity says so, so it can miss the decomposition that ends a real window. It assumes that by-products never return, so that an uphill cycle can run, that a dose of Si or B limits itself, and that just one layer of a compound film can react in a cycle, and mixes freely. It also assumes that H and a co-reactant's own species don't crowd the precursor's, though in DFT's layers they do. Many windows rest on that, so a note gives rev-vdW-DF2's value with shared crowding where it differs. Each cycle has its own list of steps, whose choice can change a carbon-bearing precursor's growth hundreds of times, and decide whether there is any. A full layer can jam, since a step's products need their whole size in it, which can give a false lack of growth. Growth can be very sensitive to those sizes: making one residue 7% smaller cut one cycle's a hundredfold, and giving fragments that differ only in H their own sizes, in place of one, moved some onsets by over 200 K, in several functionals alike. Growth counts as the film's where it's near its composition, the precursor doesn't go on depositing with its residues, and no one foreign solid stays favoured, with over one atom a nm² of its foreign elements on the face, through all the doses (in unlimited growth, the precursor's) of the last cycle, or of most of the last ones where they swing. One usually is after some dose, so a real film may be impure. Growth doesn't count as self-limited where a longer dose of the precursor, or of a co-reactant with Al or Zn, was found to raise the deposit steeply, to several layers. All four functionals put every checked deposition from a halide, a carbonyl or RuO4 too far uphill, by about half of its enthalpy's mean size, so a lack of growth, or etching, may be false even where they agree. This model missed our pass mark against published processes (70% of each outcome right, and temperatures within 50 K, better than guessing their median and 75% in order). So did an earlier version, whose cases guided its changes. It ran at its own doses, on flat faces, and is fitted to no case, but wasn't built blind to any. Growth counted, self-limited or not, at any temperature that the paper tried, unless one foreign solid stayed favoured. The figures are rev-vdW-DF2's. Its new cases are too few for a pass. Of 6 processes that grew the metal, it grew it in 3, but all of those are just old cases with one more dose. In 6 that grew an oxide or a nitride, it grew no metal, but nothing else either. For 7 precursors, its temperatures of decomposition were a mean 219 K from the published ones (42% of the absolute temperature; +162 K with its sign), or 120 K (23%; +40 K) if their carbon can become graphite, against 85 K for guessing their median. Many of the published ones are only upper bounds, and one is disputed. On the old cases, which are no test of the changes, it grew the metal in 19 of the 24 that did (RPBE in 4, and rev-vdW-DF2 in 2 if every adsorbate crowds every other), and wrongly in 3 of the 11 that didn't. It was off by 78 K (16%; +58 K) in 18 lowest reported temperatures of growth, against 47 K for guessing, and by 267 K (50%; +255 K) in 8 of decomposition, or 126 K (24%; +37 K) with graphite, against 86 K. Temperatures outside 50 to 650 °C count as those ends, and without graphite 9 of the 15 precursors didn't decompose below 650 °C. Most of the processes that grew the metal burn the ligands of Ru, Rh or Ir, and none confirms the model's growth from a chloride, or of a silicide or an aluminide. The model also missed our pass mark on published processes for Co, Cu, Ni, Pt, W and four nitrides, with no silicide or aluminide among them. They were listed beforehand, but the model was then changed after runs on closely related cycles, and a few weren't calculated. In rev-vdW-DF2 it grew the metal in 13 of 15 that did (7 if every adsorbate crowds every other, and 4 in RPBE), though two of those were only a Cu precursor's own decomposition. The count stayed at 13 until more of nitrogen's steps were added, which made it 14, but that came after these results had been seen, so the gain is no test. It grew the metal in just 2 of 12 more that had been set aside as poorer tests. It grew a conducting nitride in 2 of 10 that did, and only from 450 °C. Of 28 that gave an oxide, another nitride or nothing, it wrongly grew the conductor in 11 (4 with that crowding), and nothing in 14. With O₂ or O₃ as the only co-reactant, all 12 processes of Co, Cu, Ni and W really gave oxides, but it gave the metal in 7. It was off by a mean 122 K (23% of the absolute temperature; +89 K with its sign) in 11 lowest reported temperatures of growth, most of all on the nitrides, against 79 K for guessing their median. In 11 temperatures of decomposition, many only bounds and none on Cu or Ni, it was off by 264 K (51%; +264 K), or 135 K (26%; +84 K) with graphite, against 66 K. Those figures count as 650 °C the 2 that didn't grow below that, and the 7 that didn't decompose (1 with graphite)."], "members": [{"member": "Mo(110)", "note": "MoF4 leaves as fast as its vapour pressure in the model allows at 100 °C in rev-vdW-DF2; 175 to 225 °C in r²SCAN+rVV10; 150 to 175 °C in optB88-vdW. That rate is an upper bound, and the pressure can be several powers of ten off, so any etching, onset or end of growth there is unsure. Up to 400 °C the film is etched as MoF4 in only some functionals (350 to 400 °C in RPBE), so that may be their error.", "rev-vdW-DF2": 0.0, "r²SCAN+rVV10": 0.0, "optB88-vdW": 0.0, "RPBE": 0.0}, {"member": "β-Mo₂N(001)", "note": "On a nitride the model has only some of the states through which a real cycle may run, and the metal has to lose its halogens and organic ligands before it joins the film. That can decide the outcome, so a lack of growth may be false. Any metal from the precursor by itself grows at this compound face's rates, though it would soon cover the face, so such growth may be false. MoF4 leaves as fast as its vapour pressure in the model allows at 225 to 300 °C in r²SCAN+rVV10; 200 to 250 °C in optB88-vdW. That rate is an upper bound, and the pressure can be several powers of ten off, so any etching, onset or end of growth there is unsure.", "rev-vdW-DF2": 0.0, "r²SCAN+rVV10": 0.0, "optB88-vdW": 0.0, "RPBE": 0.0}], "agreement": {"margin": 25.0, "all methods but RPBE": {"on_each_member's_sign": {"agree": 0, "disagree": 0, "too_close_to_tell": 2}, "on_each_pair's_order": {"agree": 0, "disagree": 0, "too_close_to_tell": 1}}, "all methods": {"on_each_member's_sign": {"agree": 0, "disagree": 0, "too_close_to_tell": 2}, "on_each_pair's_order": {"agree": 0, "disagree": 0, "too_close_to_tell": 1}}, "r²SCAN+rVV10 against rev-vdW-DF2": {"on_each_member's_sign": {"agree": 0, "disagree": 0, "too_close_to_tell": 2}, "on_each_pair's_order": {"agree": 0, "disagree": 0, "too_close_to_tell": 1}, "mean_difference": 0.0, "mean_absolute_difference_as_percent_of_the_mean_size": null, "mean_absolute_difference_in_changes_between_members_as_percent_of_their_mean_size": null}, "optB88-vdW against rev-vdW-DF2": {"on_each_member's_sign": {"agree": 0, "disagree": 0, "too_close_to_tell": 2}, "on_each_pair's_order": {"agree": 0, "disagree": 0, "too_close_to_tell": 1}, "mean_difference": 0.0, "mean_absolute_difference_as_percent_of_the_mean_size": null, "mean_absolute_difference_in_changes_between_members_as_percent_of_their_mean_size": null}, "RPBE against rev-vdW-DF2": {"on_each_member's_sign": {"agree": 0, "disagree": 0, "too_close_to_tell": 2}, "on_each_pair's_order": {"agree": 0, "disagree": 0, "too_close_to_tell": 1}, "mean_difference": 0.0, "mean_absolute_difference_as_percent_of_the_mean_size": null, "mean_absolute_difference_in_changes_between_members_as_percent_of_their_mean_size": null}}}]}